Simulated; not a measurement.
{"material": "amorphous Si₁₅Se₈₅", "family": "chalcogenide glasses", "design": {"Ge": 0, "As": 0, "Sb": 0, "Si": 15, "Ga": 0, "chalcogens": {"Se": 100}}, "nominal_atomic_percent": {"Si": 15, "Se": 85.0}, "method": "One small cell of this glass, which a learned potential quenched from the melt. r²SCAN-D3 in the DFT code relaxed the atoms without spin, in a cell whose volume the potential had set, and HSE06 was run on the result. A gap lies between a cell's highest filled and lowest empty levels at Γ. The gap without tail states leaves about four orbitals per hundred atoms out of each band. The formation energy is from the elements' crystals, with no correction. The quench is many orders of magnitude faster than any real melt's, and the glass has no hydrogen or pores, so a deposited film may be denser or lighter. This composition may crystallise or unmix when it is really melted. In tests r²SCAN-D3 lowered the potential's resting cells by 20 to 75 meV/atom, so the potential's structures are approximate.", "check_against_measurements": "None of these values has been checked against measurements.", "atoms_in_the_cell": {"Se": 68, "Si": 12}, "shows_crystalline_order": false, "formation_energy_ev_per_atom": -0.136, "r2scan_gap_ev": 1.361, "r2scan_gap_without_tail_states_ev": 1.922, "hse06_gap_ev": 2.004, "hse06_gap_without_tail_states_ev": 2.557, "relaxation": {"converged": true, "steps": 43, "energy_change_ev": -3.787, "largest_force_left_ev_per_angstrom": 0.044}, "structure_from_the_learned_potential": {"cubic_cell_side_angstrom": 13.752, "positions_angstrom": {"Se": [[5.289, 8.472, 3.034], [4.241, 4.015, 0.013], [6.716, 7.836, 11.115], [1.055, 5.828, 9.069], [3.706, 11.288, 4.764], [12.959, 3.052, 1.815], [4.949, 4.842, 9.825], [12.145, 10.113, 2.936], [5.134, 1.399, 5.409], [8.51, 0.36, 4.329], [11.12, 11.749, 7.898], [2.271, 7.124, 1.48], [11.027, 8.022, 9.173], [11.239, 2.638, 5.796], [2.669, 3.371, 3.632], [3.19, 12.12, 9.676], [9.096, 12.964, 8.118], [2.841, 6.568, 5.163], [8.38, 3.416, 10.054], [10.906, 0.725, 10.855], [13.154, 5.109, 0.645], [4.154, 0.054, 8.339], [13.516, 10.494, 0.994], [5.687, 2.461, 12.65], [11.955, 2.836, 10.837], [2.46, 13.151, 1.207], [13.471, 1.528, 0.075], [8.855, 4.243, 2.559], [8.338, 10.703, 3.049], [7.395, 7.866, 6.72], [7.143, 0.247, 11.194], [6.619, 13.446, 1.102], [10.57, 8.954, 5.543], [10.567, 4.084, 9.423], [12.334, 4.431, 4.698], [6.416, 13.23, 5.07], [6.754, 3.176, 2.463], [5.34, 6.088, 0.294], [13.016, 7.73, 12.199], [3.996, 1.446, 3.354], [4.028, 8.132, 8.417], [8.292, 12.161, 10.143], [10.027, 9.174, 0.17], [2.064, 1.514, 0.241], [1.914, 9.952, 3.956], [2.812, 3.325, 7.145], [0.335, 1.052, 4.197], [0.138, 6.542, 2.357], [1.265, 13.347, 5.82], [9.221, 2.338, 13.616], [7.994, 4.428, 6.089], [7.984, 9.693, 8.1], [2.206, 11.776, 13.074], [7.15, 6.015, 12.553], [0.762, 9.556, 9.134], [11.763, 0.756, 4.504], [10.357, 12.903, 1.164], [2.187, 2.495, 10.513], [4.278, 4.975, 4.204], [12.155, 5.868, 6.569], [8.399, 6.009, 7.793], [12.702, 7.971, 5.706], [4.015, 12.634, 11.806], [8.373, 5.819, 4.23], [12.007, 11.041, 11.376], [0.433, 0.461, 7.858], [5.442, 9.711, 5.052], [2.985, 7.573, 11.712]], "Si": [[8.429, 12.897, 2.385], [10.253, 9.625, 7.719], [3.082, 8.035, 3.418], [7.112, 1.882, 0.602], [12.131, 9.609, 13.147], [2.785, 4.297, 9.225], [2.116, 7.775, 9.609], [12.658, 9.087, 10.385], [4.725, 7.061, 10.305], [2.38, 1.506, 8.465], [8.906, 1.666, 11.447], [10.246, 10.722, 1.828]]}}, "structure_relaxed_by_dft": {"cubic_cell_side_angstrom": 13.752, "positions_angstrom": {"Se": [[4.498, 8.759, 2.427], [5.475, 4.809, 13.554], [6.419, 8.622, 10.979], [1.123, 6.492, 8.216], [2.679, 11.076, 4.29], [12.872, 2.887, 2.541], [4.92, 5.691, 9.046], [11.972, 9.887, 3.051], [5.388, 1.095, 5.685], [8.831, 0.098, 4.122], [11.348, 11.565, 7.932], [1.801, 6.936, 1.186], [10.958, 7.915, 8.925], [11.275, 1.732, 6.523], [2.844, 2.818, 3.351], [4.034, 12.454, 9.442], [9.389, 12.867, 8.088], [2.962, 6.137, 4.808], [10.067, 4.153, 11.446], [11.44, 0.62, 11.314], [12.417, 4.723, 1.041], [4.48, 1.019, 9.448], [13.148, 10.363, 1.007], [5.845, 2.619, 12.764], [13.003, 2.4, 11.11], [2.619, 13.329, 0.661], [13.005, 1.211, 0.943], [8.577, 4.449, 2.586], [8.013, 10.432, 2.886], [7.031, 8.13, 6.927], [7.843, 1.061, 10.791], [6.542, 13.307, 0.978], [10.325, 8.604, 5.392], [11.688, 3.795, 9.767], [10.537, 3.67, 5.481], [6.912, 13.16, 5.379], [6.817, 2.819, 2.73], [7.491, 5.957, 13.344], [12.87, 7.556, 11.98], [4.299, 1.022, 3.498], [3.787, 9.177, 8.31], [8.489, 12.616, 10.269], [9.907, 8.578, 0.361], [1.335, 1.371, 13.597], [1.349, 9.113, 4.524], [2.75, 3.39, 7.228], [0.906, 0.661, 5.231], [13.282, 6.645, 1.92], [1.611, 13.141, 7.076], [9.396, 2.021, 0.44], [6.777, 5.213, 5.738], [8.068, 10.089, 7.782], [2.496, 11.583, 12.864], [7.742, 6.688, 11.128], [0.376, 10.012, 9.215], [12.367, 0.295, 4.986], [10.23, 12.418, 1.01], [2.169, 3.719, 10.67], [4.278, 4.734, 3.434], [11.985, 5.277, 6.572], [8.248, 6.097, 7.311], [12.191, 7.089, 5.198], [4.487, 11.734, 11.614], [7.419, 6.168, 3.671], [11.487, 10.75, 11.546], [0.69, 0.636, 8.902], [4.749, 10.034, 4.402], [2.732, 7.751, 11.336]], "Si": [[8.328, 12.619, 2.249], [10.276, 9.554, 7.483], [2.611, 7.692, 3.183], [7.135, 1.766, 0.735], [11.886, 9.232, 13.21], [2.747, 5.001, 8.845], [1.902, 8.349, 9.293], [12.359, 9.056, 10.328], [4.571, 7.765, 9.951], [2.46, 2.062, 9.085], [9.661, 1.925, 11.908], [10.051, 10.298, 1.86]]}}, "run_times": ["a learned potential's quench at 0.5 K/ps in LAMMPS, 4 melts to a run, 4 runs (400 atoms): 3,991 to 6,416 s each on 4 vCPUs (AMD EPYC).", "a learned potential's quench of 6 small cells in LAMMPS (80 atoms): 275 s on 4 vCPUs (AMD EPYC).", "r²SCAN-D3 relaxation, 6 runs (80 atoms): 206 to 676 s each on 16 vCPUs (AMD EPYC, Intel Xeon).", "r²SCAN-D3 single point, 6 runs (80 atoms): 11 to 29 s each on 16 vCPUs (AMD EPYC, Intel Xeon).", "HSE06 single point, 6 runs (80 atoms): 35 to 55 s each on 16 vCPUs (AMD EPYC, Intel Xeon)."]}